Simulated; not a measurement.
{"series": "Adsorption of NHx on α-cristobalite SiO₂(101) with 2.4 OSiMe₃ and 2.4 OH per nm²", "what_changes": "the number of H", "about": "These values are gathered from the members' own records, and the series may have further members that aren't given here. A pair of members is compared in the methods that have both. The methods disagree on it if two put it in opposite orders, each by more than any stated margin, and it's otherwise too close to tell if one is within that margin. Signs are counted likewise. A percentage is null where the mean size is within the margin. Agreement between methods doesn't show that they're right.", "quantities": [{"quantity": "adsorption energy, in eV", "methods_and_checks": ["Plane-wave PAW DFT, with one adsorbate in a periodic slab's cell. A learned potential proposed the poses, r²SCAN+rVV10 relaxed the best, and the other functionals took its lowest structure, which they relaxed again on metals and left as it was elsewhere, so another form may be lower in them. Each value is for the lowest structure found in which the adsorbate stays whole, counted from the clean slab and the free adsorbate, and is negative for binding. A member that reacted in every start, or in effect in its lowest structure, is missing. Reactions weren't searched for and no barrier was calculated, so a member with no remark on a lower product may be only metastable too. Members can also differ in their cell, as each one's coverage shows, and unlike surfaces in their slab's thickness and in how fully they're ended."], "members": [{"member": "N", "note": "0.6 per nm²; hydrogen-bonded, reaching below the outermost atoms; the search also met a lower product of a reaction, at -3.65 eV in r²SCAN+rVV10; its class is unchecked against measurements", "r²SCAN+rVV10": -0.15, "rev-vdW-DF2": -0.15, "RPBE-D3": -0.11, "HSE06-D3": -0.1, "ωB97M-V": -0.13}, {"member": "NH", "note": "0.6 per nm²; hydrogen-bonded, reaching below the outermost atoms; the search also met a lower product of a reaction, at -4.44 eV in r²SCAN+rVV10; its class is unchecked against measurements", "r²SCAN+rVV10": -0.44, "rev-vdW-DF2": -0.41, "RPBE-D3": -0.32, "HSE06-D3": -0.39, "ωB97M-V": -0.4}, {"member": "NH2", "note": "0.6 per nm²; hydrogen-bonded, reaching below the outermost atoms; the search also met a lower product of a reaction, at -0.93 eV in r²SCAN+rVV10; its class is unchecked against measurements", "r²SCAN+rVV10": -0.64, "rev-vdW-DF2": -0.6, "RPBE-D3": -0.52, "HSE06-D3": -0.6, "ωB97M-V": -0.59}, {"member": "NH3", "note": "0.6 per nm²; hydrogen-bonded, reaching below the outermost atoms; its class is unchecked against measurements", "r²SCAN+rVV10": -0.77, "rev-vdW-DF2": -0.72, "RPBE-D3": -0.67, "HSE06-D3": -0.73, "ωB97M-V": -0.71}], "agreement": {"margin": 0.05, "all methods": {"on_each_member's_sign": {"agree": 4, "disagree": 0}, "on_each_pair's_order": {"agree": 6, "disagree": 0}}, "rev-vdW-DF2 against r²SCAN+rVV10": {"on_each_member's_sign": {"agree": 4, "disagree": 0}, "on_each_pair's_order": {"agree": 6, "disagree": 0}, "mean_difference": 0.03, "mean_absolute_difference_as_percent_of_the_mean_size": 6.0, "mean_absolute_difference_in_changes_between_members_as_percent_of_their_mean_size": 7.8}, "RPBE-D3 against r²SCAN+rVV10": {"on_each_member's_sign": {"agree": 4, "disagree": 0}, "on_each_pair's_order": {"agree": 6, "disagree": 0}, "mean_difference": 0.095, "mean_absolute_difference_as_percent_of_the_mean_size": 19.0, "mean_absolute_difference_in_changes_between_members_as_percent_of_their_mean_size": 12.6}, "HSE06-D3 against r²SCAN+rVV10": {"on_each_member's_sign": {"agree": 4, "disagree": 0}, "on_each_pair's_order": {"agree": 6, "disagree": 0}, "mean_difference": 0.045, "mean_absolute_difference_as_percent_of_the_mean_size": 9.0, "mean_absolute_difference_in_changes_between_members_as_percent_of_their_mean_size": 1.9}, "ωB97M-V against r²SCAN+rVV10": {"on_each_member's_sign": {"agree": 4, "disagree": 0}, "on_each_pair's_order": {"agree": 6, "disagree": 0}, "mean_difference": 0.0425, "mean_absolute_difference_as_percent_of_the_mean_size": 8.5, "mean_absolute_difference_in_changes_between_members_as_percent_of_their_mean_size": 6.3}}}]}